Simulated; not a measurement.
{"series": "Thermal ALD on NiAl(110) with AlH3(N(CH3)3)", "what_changes": "the metal's precursor", "about": "These values are gathered from the members' own records, and the series may have further members that aren't given here. A pair of members is compared in the methods that have both. The methods disagree on it if two put it in opposite orders, each by more than any stated margin, and it's otherwise too close to tell if one is within that margin. Signs are counted likewise. A percentage is null where the mean size is within the margin. Agreement between methods doesn't show that they're right.", "quantities": [{"quantity": "the lowest temperature at which the precursor by itself goes on depositing its metal, or a carbide, nitride, oxide or phosphide of it, in K", "methods_and_checks": ["Our own mean-field simulations of thermal ALD on one face of the film, every 25 °C from 50 to 650 °C, with rate constants from plane-wave DFT: rev-vdW-DF2's structures and vibrations, and each functional's single points. Doses are 10 Pa of the precursor for 2 s and 100 Pa of each co-reactant for 10 s. optB88-vdW is close kin to rev-vdW-DF2, and RPBE has no dispersion, which can give a molecule a false barrier to landing. The model has only the film's own surface and buries free carbon only where a quantity says so, so it can miss the decomposition that ends a real window. It assumes that by-products never return, so that an uphill cycle can run, that a dose of Si or B limits itself, and that just one layer of a compound film can react in a cycle, and mixes freely. It also assumes that H and a co-reactant's own species don't crowd the precursor's, though in DFT's layers they do. Many windows rest on that, so a note gives rev-vdW-DF2's value with shared crowding where it differs. Each cycle has its own list of steps, whose choice can change a carbon-bearing precursor's growth hundreds of times, and decide whether there is any. A full layer can jam, since a step's products need their whole size in it, which can give a false lack of growth. Growth can be very sensitive to those sizes: making one residue 7% smaller cut one cycle's a hundredfold, and giving fragments that differ only in H their own sizes, in place of one, moved some onsets by over 200 K, in several functionals alike. Growth counts as the film's where it's near its composition, the precursor doesn't go on depositing with its residues, and no one foreign solid stays favoured, with over one atom a nm² of its foreign elements on the face, through all the doses (in unlimited growth, the precursor's) of the last cycle, or of most of the last ones where they swing. One usually is after some dose, so a real film may be impure. Growth doesn't count as self-limited where a longer dose of the precursor, or of a co-reactant with Al or Zn, was found to raise the deposit steeply, to several layers. All four functionals put every checked deposition from a halide, a carbonyl or RuO4 too far uphill, by about half of its enthalpy's mean size, so a lack of growth, or etching, may be false even where they agree. This model missed our pass mark against published processes (70% of each outcome right, and temperatures within 50 K, better than guessing their median and 75% in order). So did an earlier version, whose cases guided its changes. It ran at its own doses, on flat faces, and is fitted to no case, but wasn't built blind to any. Growth counted, self-limited or not, at any temperature that the paper tried, unless one foreign solid stayed favoured. The figures are rev-vdW-DF2's. Its new cases are too few for a pass. Of 6 processes that grew the metal, it grew it in 3, but all of those are just old cases with one more dose. In 6 that grew an oxide or a nitride, it grew no metal, but nothing else either. For 7 precursors, its temperatures of decomposition were a mean 219 K from the published ones (42% of the absolute temperature; +162 K with its sign), or 120 K (23%; +40 K) if their carbon can become graphite, against 85 K for guessing their median. Many of the published ones are only upper bounds, and one is disputed. On the old cases, which are no test of the changes, it grew the metal in 19 of the 24 that did (RPBE in 4, and rev-vdW-DF2 in 2 if every adsorbate crowds every other), and wrongly in 3 of the 11 that didn't. It was off by 78 K (16%; +58 K) in 18 lowest reported temperatures of growth, against 47 K for guessing, and by 267 K (50%; +255 K) in 8 of decomposition, or 126 K (24%; +37 K) with graphite, against 86 K. Temperatures outside 50 to 650 °C count as those ends, and without graphite 9 of the 15 precursors didn't decompose below 650 °C. Most of the processes that grew the metal burn the ligands of Ru, Rh or Ir, and none confirms the model's growth from a chloride, or of a silicide or an aluminide. The model also missed our pass mark on published processes for Co, Cu, Ni, Pt, W and four nitrides, with no silicide or aluminide among them. They were listed beforehand, but the model was then changed after runs on closely related cycles, and a few weren't calculated. In rev-vdW-DF2 it grew the metal in 13 of 15 that did (7 if every adsorbate crowds every other, and 4 in RPBE), though two of those were only a Cu precursor's own decomposition. The count stayed at 13 until more of nitrogen's steps were added, which made it 14, but that came after these results had been seen, so the gain is no test. It grew the metal in just 2 of 12 more that had been set aside as poorer tests. It grew a conducting nitride in 2 of 10 that did, and only from 450 °C. Of 28 that gave an oxide, another nitride or nothing, it wrongly grew the conductor in 11 (4 with that crowding), and nothing in 14. With O₂ or O₃ as the only co-reactant, all 12 processes of Co, Cu, Ni and W really gave oxides, but it gave the metal in 7. It was off by a mean 122 K (23% of the absolute temperature; +89 K with its sign) in 11 lowest reported temperatures of growth, most of all on the nitrides, against 79 K for guessing their median. In 11 temperatures of decomposition, many only bounds and none on Cu or Ni, it was off by 264 K (51%; +264 K), or 135 K (26%; +84 K) with graphite, against 66 K. Those figures count as 650 °C the 2 that didn't grow below that, and the 7 that didn't decompose (1 with graphite)."], "members": [{"member": "Ni(CH2CHCH2)2", "note": "No temperature can be given in r²SCAN+rVV10 and RPBE. With shared crowding, 498 K. Any metal from the precursor by itself grows at this compound face's rates, though it would soon cover the face, so such growth may be false. The precursor's carbon has no sink in the model's main runs, so any that stays shuts the face, and limits the growth by assumption. A lack of deposition by the precursor alone, or a window's upper end, is therefore no sign that it's stable. In the other limit, if its carbon can also become graphite with no barrier, which may be too easy, the precursor alone first goes on depositing at 150 °C in rev-vdW-DF2. Only bare C atoms and chains become graphite, so any other fragments can jam the face, and delay that by over 100 K.", "rev-vdW-DF2": 548.0}, {"member": "Ni(CH2CHCH2)Cp", "note": "No temperature can be given in rev-vdW-DF2, r²SCAN+rVV10, optB88-vdW and RPBE. In r²SCAN+rVV10 it may lie at a temperature above 673 K whose equations couldn't be integrated. The precursor's carbon has no sink in the model's main runs, so any that stays shuts the face, and limits the growth by assumption. A lack of deposition by the precursor alone, or a window's upper end, is therefore no sign that it's stable. In the other limit, if its carbon can also become graphite with no barrier, which may be too easy, the precursor alone first goes on depositing at 400 °C in rev-vdW-DF2. Only bare C atoms and chains become graphite, so any other fragments can jam the face, and delay that by over 100 K."}, {"member": "Ni(CO)4", "note": "Perhaps lower in rev-vdW-DF2, optB88-vdW and RPBE. With shared crowding, 348 K. Any metal from the precursor by itself grows at this compound face's rates, though it would soon cover the face, so such growth may be false. The precursor's carbon has no sink in the model's main runs, so any that stays shuts the face, and limits the growth by assumption. A lack of deposition by the precursor alone, or a window's upper end, is therefore no sign that it's stable. In the other limit, if its carbon can also become graphite with no barrier, which may be too easy, the precursor alone first goes on depositing at 50 °C in rev-vdW-DF2. Only bare C atoms and chains become graphite, so any other fragments can jam the face, and delay that by over 100 K.", "rev-vdW-DF2": 323.0, "r²SCAN+rVV10": 348.0, "RPBE": 323.0}, {"member": "Ni(EtCp)2", "note": "No temperature can be given in RPBE. Any metal from the precursor by itself grows at this compound face's rates, though it would soon cover the face, so such growth may be false. The precursor's carbon has no sink in the model's main runs, so any that stays shuts the face, and limits the growth by assumption. A lack of deposition by the precursor alone, or a window's upper end, is therefore no sign that it's stable. In the other limit, if its carbon can also become graphite with no barrier, which may be too easy, the precursor alone first goes on depositing at 225 °C in rev-vdW-DF2. Only bare C atoms and chains become graphite, so any other fragments can jam the face, and delay that by over 100 K.", "rev-vdW-DF2": 498.0, "r²SCAN+rVV10": 773.0}, {"member": "Ni(Me-amd)2", "note": "Any metal from the precursor by itself grows at this compound face's rates, though it would soon cover the face, so such growth may be false. As the precursor lands, a ligand already lets go of much of its hold on the metal, so its binding includes that, and its first barriers aren't those of the whole molecule. Whether a search finds such a form is partly chance, and can make similar precursors' binding differ by over 2 eV. The precursor's carbon has no sink in the model's main runs, so any that stays shuts the face, and limits the growth by assumption. A lack of deposition by the precursor alone, or a window's upper end, is therefore no sign that it's stable. In the other limit, if its carbon can also become graphite with no barrier, which may be too easy, the precursor alone first goes on depositing at 75 °C in rev-vdW-DF2. Only bare C atoms and chains become graphite, so any other fragments can jam the face, and delay that by over 100 K.", "rev-vdW-DF2": 348.0, "r²SCAN+rVV10": 598.0, "RPBE": 473.0}, {"member": "Ni(PF3)4", "note": "None up to 923 K in rev-vdW-DF2, r²SCAN+rVV10, optB88-vdW and RPBE. In rev-vdW-DF2 the equations couldn't be integrated at some temperatures up to 400 °C, which count as giving no growth."}, {"member": "Ni(acac)2", "note": "No temperature can be given in rev-vdW-DF2, r²SCAN+rVV10, optB88-vdW and RPBE. The precursor's carbon has no sink in the model's main runs, so any that stays shuts the face, and limits the growth by assumption. A lack of deposition by the precursor alone, or a window's upper end, is therefore no sign that it's stable. In the other limit, if its carbon can also become graphite with no barrier, which may be too easy, the precursor alone still stops up to 650 °C in rev-vdW-DF2. Other residues, or fragments that don't reach bare C, can still shut the face, so that is no sign of stability either. Near or below the simulated amounts of O*, DFT's layers rebuild the face or react, so their saturation is unsure, and a real face may go on reacting."}, {"member": "Ni(dmap)2", "note": "No temperature can be given in RPBE. Any metal from the precursor by itself grows at this compound face's rates, though it would soon cover the face, so such growth may be false. The precursor's carbon has no sink in the model's main runs, so any that stays shuts the face, and limits the growth by assumption. A lack of deposition by the precursor alone, or a window's upper end, is therefore no sign that it's stable. In the other limit, if its carbon can also become graphite with no barrier, which may be too easy, the precursor alone first goes on depositing at 75 °C in rev-vdW-DF2. Only bare C atoms and chains become graphite, so any other fragments can jam the face, and delay that by over 100 K.", "rev-vdW-DF2": 348.0}, {"member": "Ni(iPr-amd)2", "note": "No temperature can be given in rev-vdW-DF2, r²SCAN+rVV10, optB88-vdW and RPBE. With shared crowding, 723 K. As the precursor lands, a ligand already lets go of much of its hold on the metal, so its binding includes that, and its first barriers aren't those of the whole molecule. Whether a search finds such a form is partly chance, and can make similar precursors' binding differ by over 2 eV. The precursor's carbon has no sink in the model's main runs, so any that stays shuts the face, and limits the growth by assumption. A lack of deposition by the precursor alone, or a window's upper end, is therefore no sign that it's stable. In the other limit, if its carbon can also become graphite with no barrier, which may be too easy, the precursor alone first goes on depositing at 450 °C in rev-vdW-DF2. Only bare C atoms and chains become graphite, so any other fragments can jam the face, and delay that by over 100 K. In optB88-vdW the equations couldn't be integrated at some temperatures up to 400 °C, which count as giving no growth."}, {"member": "Ni(iPr-dad)2", "note": "No temperature can be given in rev-vdW-DF2, r²SCAN+rVV10, optB88-vdW and RPBE. The precursor's carbon has no sink in the model's main runs, so any that stays shuts the face, and limits the growth by assumption. A lack of deposition by the precursor alone, or a window's upper end, is therefore no sign that it's stable. In the other limit, if its carbon can also become graphite with no barrier, which may be too easy, the precursor alone first goes on depositing at 500 °C in rev-vdW-DF2. Only bare C atoms and chains become graphite, so any other fragments can jam the face, and delay that by over 100 K."}, {"member": "Ni(tmeda)Cl2", "note": "No temperature can be given in rev-vdW-DF2, r²SCAN+rVV10, optB88-vdW and RPBE. With shared crowding, 798 K. The precursor's carbon has no sink in the model's main runs, so any that stays shuts the face, and limits the growth by assumption. A lack of deposition by the precursor alone, or a window's upper end, is therefore no sign that it's stable. In the other limit, if its carbon can also become graphite with no barrier, which may be too easy, the precursor alone first goes on depositing at 425 °C in rev-vdW-DF2. Only bare C atoms and chains become graphite, so any other fragments can jam the face, and delay that by over 100 K. In rev-vdW-DF2 the equations couldn't be integrated at some temperatures up to 400 °C, which count as giving no growth. Each functional takes free Ni(tmeda)Cl2 at its own lowest spin, with 0 unpaired electrons in rev-vdW-DF2, but 2 in r²SCAN+rVV10 and 2 in RPBE. On the face they all began from rev-vdW-DF2's spin, so one that favours another may bind it too weakly, by up to several tenths of an eV."}, {"member": "NiCl2", "note": "For this halide the functionals may err downhill. rev-vdW-DF2's enthalpy of NiCl2(g) → Ni(s) + Cl2(g) at 25 °C is 0.29 eV, 63% under CCSD(T)'s 0.78 (which uses the metal's measured sublimation), and optB88-vdW's is near it. So their growth, above all by the precursor alone, may be false or begin too cold. Any metal from the precursor by itself grows at this compound face's rates, though it would soon cover the face, so such growth may be false. In rev-vdW-DF2 NiCl2's dose is over 10,000 times its vapour pressure at 50 to 275 °C, so it would probably just condense there. The model doesn't let it, so any growth there may be false.", "rev-vdW-DF2": 623.0, "r²SCAN+rVV10": 923.0, "RPBE": 923.0}, {"member": "NiCp(NO)", "note": "No temperature can be given in rev-vdW-DF2, r²SCAN+rVV10, optB88-vdW and RPBE. In r²SCAN+rVV10 it may lie at a temperature above 673 K whose equations couldn't be integrated. The precursor's carbon has no sink in the model's main runs, so any that stays shuts the face, and limits the growth by assumption. A lack of deposition by the precursor alone, or a window's upper end, is therefore no sign that it's stable. In the other limit, if its carbon can also become graphite with no barrier, which may be too easy, the precursor alone still stops up to 650 °C in rev-vdW-DF2. Other residues, or fragments that don't reach bare C, can still shut the face, so that is no sign of stability either. Near or below the simulated amounts of O*, DFT's layers rebuild the face or react, so their saturation is unsure, and a real face may go on reacting."}]}, {"quantity": "the lowest temperature at which one dose of the precursor by itself leaves a C atom a nm² in broken ligands, in K", "methods_and_checks": ["Our own mean-field simulations of thermal ALD on one face of the film, every 25 °C from 50 to 650 °C, with rate constants from plane-wave DFT: rev-vdW-DF2's structures and vibrations, and each functional's single points. Doses are 10 Pa of the precursor for 2 s and 100 Pa of each co-reactant for 10 s. optB88-vdW is close kin to rev-vdW-DF2, and RPBE has no dispersion, which can give a molecule a false barrier to landing. The model has only the film's own surface and buries free carbon only where a quantity says so, so it can miss the decomposition that ends a real window. It assumes that by-products never return, so that an uphill cycle can run, that a dose of Si or B limits itself, and that just one layer of a compound film can react in a cycle, and mixes freely. It also assumes that H and a co-reactant's own species don't crowd the precursor's, though in DFT's layers they do. Many windows rest on that, so a note gives rev-vdW-DF2's value with shared crowding where it differs. Each cycle has its own list of steps, whose choice can change a carbon-bearing precursor's growth hundreds of times, and decide whether there is any. A full layer can jam, since a step's products need their whole size in it, which can give a false lack of growth. Growth can be very sensitive to those sizes: making one residue 7% smaller cut one cycle's a hundredfold, and giving fragments that differ only in H their own sizes, in place of one, moved some onsets by over 200 K, in several functionals alike. Growth counts as the film's where it's near its composition, the precursor doesn't go on depositing with its residues, and no one foreign solid stays favoured, with over one atom a nm² of its foreign elements on the face, through all the doses (in unlimited growth, the precursor's) of the last cycle, or of most of the last ones where they swing. One usually is after some dose, so a real film may be impure. Growth doesn't count as self-limited where a longer dose of the precursor, or of a co-reactant with Al or Zn, was found to raise the deposit steeply, to several layers. All four functionals put every checked deposition from a halide, a carbonyl or RuO4 too far uphill, by about half of its enthalpy's mean size, so a lack of growth, or etching, may be false even where they agree. This model missed our pass mark against published processes (70% of each outcome right, and temperatures within 50 K, better than guessing their median and 75% in order). So did an earlier version, whose cases guided its changes. It ran at its own doses, on flat faces, and is fitted to no case, but wasn't built blind to any. Growth counted, self-limited or not, at any temperature that the paper tried, unless one foreign solid stayed favoured. The figures are rev-vdW-DF2's. Its new cases are too few for a pass. Of 6 processes that grew the metal, it grew it in 3, but all of those are just old cases with one more dose. In 6 that grew an oxide or a nitride, it grew no metal, but nothing else either. For 7 precursors, its temperatures of decomposition were a mean 219 K from the published ones (42% of the absolute temperature; +162 K with its sign), or 120 K (23%; +40 K) if their carbon can become graphite, against 85 K for guessing their median. Many of the published ones are only upper bounds, and one is disputed. On the old cases, which are no test of the changes, it grew the metal in 19 of the 24 that did (RPBE in 4, and rev-vdW-DF2 in 2 if every adsorbate crowds every other), and wrongly in 3 of the 11 that didn't. It was off by 78 K (16%; +58 K) in 18 lowest reported temperatures of growth, against 47 K for guessing, and by 267 K (50%; +255 K) in 8 of decomposition, or 126 K (24%; +37 K) with graphite, against 86 K. Temperatures outside 50 to 650 °C count as those ends, and without graphite 9 of the 15 precursors didn't decompose below 650 °C. Most of the processes that grew the metal burn the ligands of Ru, Rh or Ir, and none confirms the model's growth from a chloride, or of a silicide or an aluminide. The model also missed our pass mark on published processes for Co, Cu, Ni, Pt, W and four nitrides, with no silicide or aluminide among them. They were listed beforehand, but the model was then changed after runs on closely related cycles, and a few weren't calculated. In rev-vdW-DF2 it grew the metal in 13 of 15 that did (7 if every adsorbate crowds every other, and 4 in RPBE), though two of those were only a Cu precursor's own decomposition. The count stayed at 13 until more of nitrogen's steps were added, which made it 14, but that came after these results had been seen, so the gain is no test. It grew the metal in just 2 of 12 more that had been set aside as poorer tests. It grew a conducting nitride in 2 of 10 that did, and only from 450 °C. Of 28 that gave an oxide, another nitride or nothing, it wrongly grew the conductor in 11 (4 with that crowding), and nothing in 14. With O₂ or O₃ as the only co-reactant, all 12 processes of Co, Cu, Ni and W really gave oxides, but it gave the metal in 7. It was off by a mean 122 K (23% of the absolute temperature; +89 K with its sign) in 11 lowest reported temperatures of growth, most of all on the nitrides, against 79 K for guessing their median. In 11 temperatures of decomposition, many only bounds and none on Cu or Ni, it was off by 264 K (51%; +264 K), or 135 K (26%; +84 K) with graphite, against 66 K. Those figures count as 650 °C the 2 that didn't grow below that, and the 7 that didn't decompose (1 with graphite)."], "members": [{"member": "Ni(CH2CHCH2)2", "note": "None up to 923 K in RPBE. Perhaps lower in rev-vdW-DF2, r²SCAN+rVV10 and optB88-vdW. Any metal from the precursor by itself grows at this compound face's rates, though it would soon cover the face, so such growth may be false. The precursor's carbon has no sink in the model's main runs, so any that stays shuts the face, and limits the growth by assumption. A lack of deposition by the precursor alone, or a window's upper end, is therefore no sign that it's stable. In the other limit, if its carbon can also become graphite with no barrier, which may be too easy, the precursor alone first goes on depositing at 150 °C in rev-vdW-DF2. Only bare C atoms and chains become graphite, so any other fragments can jam the face, and delay that by over 100 K.", "rev-vdW-DF2": 323.0, "r²SCAN+rVV10": 323.0, "optB88-vdW": 323.0}, {"member": "Ni(CH2CHCH2)Cp", "note": "None up to 923 K in RPBE. Perhaps lower in r²SCAN+rVV10. The precursor's carbon has no sink in the model's main runs, so any that stays shuts the face, and limits the growth by assumption. A lack of deposition by the precursor alone, or a window's upper end, is therefore no sign that it's stable. In the other limit, if its carbon can also become graphite with no barrier, which may be too easy, the precursor alone first goes on depositing at 400 °C in rev-vdW-DF2. Only bare C atoms and chains become graphite, so any other fragments can jam the face, and delay that by over 100 K.", "rev-vdW-DF2": 423.0, "r²SCAN+rVV10": 323.0, "optB88-vdW": 473.0}, {"member": "Ni(CO)4", "note": "None up to 923 K in RPBE. With shared crowding, none. Any metal from the precursor by itself grows at this compound face's rates, though it would soon cover the face, so such growth may be false. The precursor's carbon has no sink in the model's main runs, so any that stays shuts the face, and limits the growth by assumption. A lack of deposition by the precursor alone, or a window's upper end, is therefore no sign that it's stable. In the other limit, if its carbon can also become graphite with no barrier, which may be too easy, the precursor alone first goes on depositing at 50 °C in rev-vdW-DF2. Only bare C atoms and chains become graphite, so any other fragments can jam the face, and delay that by over 100 K.", "rev-vdW-DF2": 748.0, "r²SCAN+rVV10": 673.0, "optB88-vdW": 823.0}, {"member": "Ni(EtCp)2", "note": "None up to 923 K in rev-vdW-DF2 and RPBE. Perhaps lower in r²SCAN+rVV10. Any metal from the precursor by itself grows at this compound face's rates, though it would soon cover the face, so such growth may be false. The precursor's carbon has no sink in the model's main runs, so any that stays shuts the face, and limits the growth by assumption. A lack of deposition by the precursor alone, or a window's upper end, is therefore no sign that it's stable. In the other limit, if its carbon can also become graphite with no barrier, which may be too easy, the precursor alone first goes on depositing at 225 °C in rev-vdW-DF2. Only bare C atoms and chains become graphite, so any other fragments can jam the face, and delay that by over 100 K.", "r²SCAN+rVV10": 323.0, "optB88-vdW": 498.0}, {"member": "Ni(Me-amd)2", "note": "None up to 923 K in RPBE. Perhaps lower in r²SCAN+rVV10. Any metal from the precursor by itself grows at this compound face's rates, though it would soon cover the face, so such growth may be false. As the precursor lands, a ligand already lets go of much of its hold on the metal, so its binding includes that, and its first barriers aren't those of the whole molecule. Whether a search finds such a form is partly chance, and can make similar precursors' binding differ by over 2 eV. The precursor's carbon has no sink in the model's main runs, so any that stays shuts the face, and limits the growth by assumption. A lack of deposition by the precursor alone, or a window's upper end, is therefore no sign that it's stable. In the other limit, if its carbon can also become graphite with no barrier, which may be too easy, the precursor alone first goes on depositing at 75 °C in rev-vdW-DF2. Only bare C atoms and chains become graphite, so any other fragments can jam the face, and delay that by over 100 K.", "rev-vdW-DF2": 348.0, "r²SCAN+rVV10": 323.0, "optB88-vdW": 398.0}, {"member": "Ni(acac)2", "note": "None up to 923 K in RPBE. Perhaps lower in rev-vdW-DF2, r²SCAN+rVV10 and optB88-vdW. The precursor's carbon has no sink in the model's main runs, so any that stays shuts the face, and limits the growth by assumption. A lack of deposition by the precursor alone, or a window's upper end, is therefore no sign that it's stable. In the other limit, if its carbon can also become graphite with no barrier, which may be too easy, the precursor alone still stops up to 650 °C in rev-vdW-DF2. Other residues, or fragments that don't reach bare C, can still shut the face, so that is no sign of stability either. Near or below the simulated amounts of O*, DFT's layers rebuild the face or react, so their saturation is unsure, and a real face may go on reacting.", "rev-vdW-DF2": 323.0, "r²SCAN+rVV10": 323.0, "optB88-vdW": 323.0}, {"member": "Ni(dmap)2", "note": "None up to 923 K in RPBE. With shared crowding, 423 K. Any metal from the precursor by itself grows at this compound face's rates, though it would soon cover the face, so such growth may be false. The precursor's carbon has no sink in the model's main runs, so any that stays shuts the face, and limits the growth by assumption. A lack of deposition by the precursor alone, or a window's upper end, is therefore no sign that it's stable. In the other limit, if its carbon can also become graphite with no barrier, which may be too easy, the precursor alone first goes on depositing at 75 °C in rev-vdW-DF2. Only bare C atoms and chains become graphite, so any other fragments can jam the face, and delay that by over 100 K.", "rev-vdW-DF2": 398.0, "r²SCAN+rVV10": 398.0}, {"member": "Ni(iPr-amd)2", "note": "None up to 923 K in RPBE. Perhaps lower in rev-vdW-DF2, r²SCAN+rVV10 and optB88-vdW. As the precursor lands, a ligand already lets go of much of its hold on the metal, so its binding includes that, and its first barriers aren't those of the whole molecule. Whether a search finds such a form is partly chance, and can make similar precursors' binding differ by over 2 eV. The precursor's carbon has no sink in the model's main runs, so any that stays shuts the face, and limits the growth by assumption. A lack of deposition by the precursor alone, or a window's upper end, is therefore no sign that it's stable. In the other limit, if its carbon can also become graphite with no barrier, which may be too easy, the precursor alone first goes on depositing at 450 °C in rev-vdW-DF2. Only bare C atoms and chains become graphite, so any other fragments can jam the face, and delay that by over 100 K. In optB88-vdW the equations couldn't be integrated at some temperatures up to 400 °C, which count as giving no growth.", "rev-vdW-DF2": 323.0, "r²SCAN+rVV10": 323.0, "optB88-vdW": 323.0}, {"member": "Ni(iPr-dad)2", "note": "None up to 923 K in RPBE. Perhaps lower in rev-vdW-DF2, r²SCAN+rVV10 and optB88-vdW. With shared crowding, 473 K. The precursor's carbon has no sink in the model's main runs, so any that stays shuts the face, and limits the growth by assumption. A lack of deposition by the precursor alone, or a window's upper end, is therefore no sign that it's stable. In the other limit, if its carbon can also become graphite with no barrier, which may be too easy, the precursor alone first goes on depositing at 500 °C in rev-vdW-DF2. Only bare C atoms and chains become graphite, so any other fragments can jam the face, and delay that by over 100 K.", "rev-vdW-DF2": 323.0, "r²SCAN+rVV10": 323.0, "optB88-vdW": 323.0}, {"member": "Ni(tmeda)Cl2", "note": "With shared crowding, 598 K. The precursor's carbon has no sink in the model's main runs, so any that stays shuts the face, and limits the growth by assumption. A lack of deposition by the precursor alone, or a window's upper end, is therefore no sign that it's stable. In the other limit, if its carbon can also become graphite with no barrier, which may be too easy, the precursor alone first goes on depositing at 425 °C in rev-vdW-DF2. Only bare C atoms and chains become graphite, so any other fragments can jam the face, and delay that by over 100 K. In rev-vdW-DF2 the equations couldn't be integrated at some temperatures up to 400 °C, which count as giving no growth. Each functional takes free Ni(tmeda)Cl2 at its own lowest spin, with 0 unpaired electrons in rev-vdW-DF2, but 2 in r²SCAN+rVV10 and 2 in RPBE. On the face they all began from rev-vdW-DF2's spin, so one that favours another may bind it too weakly, by up to several tenths of an eV.", "rev-vdW-DF2": 473.0, "r²SCAN+rVV10": 348.0, "optB88-vdW": 648.0, "RPBE": 898.0}, {"member": "NiCp(NO)", "note": "The precursor's carbon has no sink in the model's main runs, so any that stays shuts the face, and limits the growth by assumption. A lack of deposition by the precursor alone, or a window's upper end, is therefore no sign that it's stable. In the other limit, if its carbon can also become graphite with no barrier, which may be too easy, the precursor alone still stops up to 650 °C in rev-vdW-DF2. Other residues, or fragments that don't reach bare C, can still shut the face, so that is no sign of stability either. Near or below the simulated amounts of O*, DFT's layers rebuild the face or react, so their saturation is unsure, and a real face may go on reacting.", "rev-vdW-DF2": 598.0, "r²SCAN+rVV10": 623.0, "optB88-vdW": 598.0, "RPBE": 698.0}]}, {"quantity": "the lowest temperature at which the precursor by itself goes on depositing if its carbon can also become graphite with no barrier, in K", "methods_and_checks": ["Our own mean-field simulations of thermal ALD on one face of the film, every 25 °C from 50 to 650 °C, with rate constants from plane-wave DFT: rev-vdW-DF2's structures and vibrations, and each functional's single points. Doses are 10 Pa of the precursor for 2 s and 100 Pa of each co-reactant for 10 s. optB88-vdW is close kin to rev-vdW-DF2, and RPBE has no dispersion, which can give a molecule a false barrier to landing. The model has only the film's own surface and buries free carbon only where a quantity says so, so it can miss the decomposition that ends a real window. It assumes that by-products never return, so that an uphill cycle can run, that a dose of Si or B limits itself, and that just one layer of a compound film can react in a cycle, and mixes freely. It also assumes that H and a co-reactant's own species don't crowd the precursor's, though in DFT's layers they do. Many windows rest on that, so a note gives rev-vdW-DF2's value with shared crowding where it differs. Each cycle has its own list of steps, whose choice can change a carbon-bearing precursor's growth hundreds of times, and decide whether there is any. A full layer can jam, since a step's products need their whole size in it, which can give a false lack of growth. Growth can be very sensitive to those sizes: making one residue 7% smaller cut one cycle's a hundredfold, and giving fragments that differ only in H their own sizes, in place of one, moved some onsets by over 200 K, in several functionals alike. Growth counts as the film's where it's near its composition, the precursor doesn't go on depositing with its residues, and no one foreign solid stays favoured, with over one atom a nm² of its foreign elements on the face, through all the doses (in unlimited growth, the precursor's) of the last cycle, or of most of the last ones where they swing. One usually is after some dose, so a real film may be impure. Growth doesn't count as self-limited where a longer dose of the precursor, or of a co-reactant with Al or Zn, was found to raise the deposit steeply, to several layers. All four functionals put every checked deposition from a halide, a carbonyl or RuO4 too far uphill, by about half of its enthalpy's mean size, so a lack of growth, or etching, may be false even where they agree. This model missed our pass mark against published processes (70% of each outcome right, and temperatures within 50 K, better than guessing their median and 75% in order). So did an earlier version, whose cases guided its changes. It ran at its own doses, on flat faces, and is fitted to no case, but wasn't built blind to any. Growth counted, self-limited or not, at any temperature that the paper tried, unless one foreign solid stayed favoured. The figures are rev-vdW-DF2's. Its new cases are too few for a pass. Of 6 processes that grew the metal, it grew it in 3, but all of those are just old cases with one more dose. In 6 that grew an oxide or a nitride, it grew no metal, but nothing else either. For 7 precursors, its temperatures of decomposition were a mean 219 K from the published ones (42% of the absolute temperature; +162 K with its sign), or 120 K (23%; +40 K) if their carbon can become graphite, against 85 K for guessing their median. Many of the published ones are only upper bounds, and one is disputed. On the old cases, which are no test of the changes, it grew the metal in 19 of the 24 that did (RPBE in 4, and rev-vdW-DF2 in 2 if every adsorbate crowds every other), and wrongly in 3 of the 11 that didn't. It was off by 78 K (16%; +58 K) in 18 lowest reported temperatures of growth, against 47 K for guessing, and by 267 K (50%; +255 K) in 8 of decomposition, or 126 K (24%; +37 K) with graphite, against 86 K. Temperatures outside 50 to 650 °C count as those ends, and without graphite 9 of the 15 precursors didn't decompose below 650 °C. Most of the processes that grew the metal burn the ligands of Ru, Rh or Ir, and none confirms the model's growth from a chloride, or of a silicide or an aluminide. The model also missed our pass mark on published processes for Co, Cu, Ni, Pt, W and four nitrides, with no silicide or aluminide among them. They were listed beforehand, but the model was then changed after runs on closely related cycles, and a few weren't calculated. In rev-vdW-DF2 it grew the metal in 13 of 15 that did (7 if every adsorbate crowds every other, and 4 in RPBE), though two of those were only a Cu precursor's own decomposition. The count stayed at 13 until more of nitrogen's steps were added, which made it 14, but that came after these results had been seen, so the gain is no test. It grew the metal in just 2 of 12 more that had been set aside as poorer tests. It grew a conducting nitride in 2 of 10 that did, and only from 450 °C. Of 28 that gave an oxide, another nitride or nothing, it wrongly grew the conductor in 11 (4 with that crowding), and nothing in 14. With O₂ or O₃ as the only co-reactant, all 12 processes of Co, Cu, Ni and W really gave oxides, but it gave the metal in 7. It was off by a mean 122 K (23% of the absolute temperature; +89 K with its sign) in 11 lowest reported temperatures of growth, most of all on the nitrides, against 79 K for guessing their median. In 11 temperatures of decomposition, many only bounds and none on Cu or Ni, it was off by 264 K (51%; +264 K), or 135 K (26%; +84 K) with graphite, against 66 K. Those figures count as 650 °C the 2 that didn't grow below that, and the 7 that didn't decompose (1 with graphite)."], "members": [{"member": "Ni(CH2CHCH2)2", "note": "No temperature can be given in RPBE. Any metal from the precursor by itself grows at this compound face's rates, though it would soon cover the face, so such growth may be false. The precursor's carbon has no sink in the model's main runs, so any that stays shuts the face, and limits the growth by assumption. A lack of deposition by the precursor alone, or a window's upper end, is therefore no sign that it's stable. In the other limit, if its carbon can also become graphite with no barrier, which may be too easy, the precursor alone first goes on depositing at 150 °C in rev-vdW-DF2. Only bare C atoms and chains become graphite, so any other fragments can jam the face, and delay that by over 100 K.", "rev-vdW-DF2": 423.0, "r²SCAN+rVV10": 423.0}, {"member": "Ni(CH2CHCH2)Cp", "note": "No temperature can be given in RPBE. The precursor's carbon has no sink in the model's main runs, so any that stays shuts the face, and limits the growth by assumption. A lack of deposition by the precursor alone, or a window's upper end, is therefore no sign that it's stable. In the other limit, if its carbon can also become graphite with no barrier, which may be too easy, the precursor alone first goes on depositing at 400 °C in rev-vdW-DF2. Only bare C atoms and chains become graphite, so any other fragments can jam the face, and delay that by over 100 K.", "rev-vdW-DF2": 673.0, "r²SCAN+rVV10": 648.0, "optB88-vdW": 698.0}, {"member": "Ni(CO)4", "note": "Perhaps lower in rev-vdW-DF2, optB88-vdW and RPBE. With shared crowding, 348 K. Any metal from the precursor by itself grows at this compound face's rates, though it would soon cover the face, so such growth may be false. The precursor's carbon has no sink in the model's main runs, so any that stays shuts the face, and limits the growth by assumption. A lack of deposition by the precursor alone, or a window's upper end, is therefore no sign that it's stable. In the other limit, if its carbon can also become graphite with no barrier, which may be too easy, the precursor alone first goes on depositing at 50 °C in rev-vdW-DF2. Only bare C atoms and chains become graphite, so any other fragments can jam the face, and delay that by over 100 K.", "rev-vdW-DF2": 323.0, "r²SCAN+rVV10": 348.0, "optB88-vdW": 323.0, "RPBE": 323.0}, {"member": "Ni(EtCp)2", "note": "No temperature can be given in RPBE. Any metal from the precursor by itself grows at this compound face's rates, though it would soon cover the face, so such growth may be false. The precursor's carbon has no sink in the model's main runs, so any that stays shuts the face, and limits the growth by assumption. A lack of deposition by the precursor alone, or a window's upper end, is therefore no sign that it's stable. In the other limit, if its carbon can also become graphite with no barrier, which may be too easy, the precursor alone first goes on depositing at 225 °C in rev-vdW-DF2. Only bare C atoms and chains become graphite, so any other fragments can jam the face, and delay that by over 100 K.", "rev-vdW-DF2": 498.0, "r²SCAN+rVV10": 623.0, "optB88-vdW": 523.0}, {"member": "Ni(Me-amd)2", "note": "Any metal from the precursor by itself grows at this compound face's rates, though it would soon cover the face, so such growth may be false. As the precursor lands, a ligand already lets go of much of its hold on the metal, so its binding includes that, and its first barriers aren't those of the whole molecule. Whether a search finds such a form is partly chance, and can make similar precursors' binding differ by over 2 eV. The precursor's carbon has no sink in the model's main runs, so any that stays shuts the face, and limits the growth by assumption. A lack of deposition by the precursor alone, or a window's upper end, is therefore no sign that it's stable. In the other limit, if its carbon can also become graphite with no barrier, which may be too easy, the precursor alone first goes on depositing at 75 °C in rev-vdW-DF2. Only bare C atoms and chains become graphite, so any other fragments can jam the face, and delay that by over 100 K.", "rev-vdW-DF2": 348.0, "r²SCAN+rVV10": 598.0, "optB88-vdW": 398.0, "RPBE": 473.0}, {"member": "Ni(acac)2", "note": "No temperature can be given in rev-vdW-DF2, r²SCAN+rVV10, optB88-vdW and RPBE. The precursor's carbon has no sink in the model's main runs, so any that stays shuts the face, and limits the growth by assumption. A lack of deposition by the precursor alone, or a window's upper end, is therefore no sign that it's stable. In the other limit, if its carbon can also become graphite with no barrier, which may be too easy, the precursor alone still stops up to 650 °C in rev-vdW-DF2. Other residues, or fragments that don't reach bare C, can still shut the face, so that is no sign of stability either. Near or below the simulated amounts of O*, DFT's layers rebuild the face or react, so their saturation is unsure, and a real face may go on reacting."}, {"member": "Ni(dmap)2", "note": "No temperature can be given in RPBE. Any metal from the precursor by itself grows at this compound face's rates, though it would soon cover the face, so such growth may be false. The precursor's carbon has no sink in the model's main runs, so any that stays shuts the face, and limits the growth by assumption. A lack of deposition by the precursor alone, or a window's upper end, is therefore no sign that it's stable. In the other limit, if its carbon can also become graphite with no barrier, which may be too easy, the precursor alone first goes on depositing at 75 °C in rev-vdW-DF2. Only bare C atoms and chains become graphite, so any other fragments can jam the face, and delay that by over 100 K.", "rev-vdW-DF2": 348.0, "optB88-vdW": 398.0}, {"member": "Ni(iPr-amd)2", "note": "No temperature can be given in RPBE. As the precursor lands, a ligand already lets go of much of its hold on the metal, so its binding includes that, and its first barriers aren't those of the whole molecule. Whether a search finds such a form is partly chance, and can make similar precursors' binding differ by over 2 eV. The precursor's carbon has no sink in the model's main runs, so any that stays shuts the face, and limits the growth by assumption. A lack of deposition by the precursor alone, or a window's upper end, is therefore no sign that it's stable. In the other limit, if its carbon can also become graphite with no barrier, which may be too easy, the precursor alone first goes on depositing at 450 °C in rev-vdW-DF2. Only bare C atoms and chains become graphite, so any other fragments can jam the face, and delay that by over 100 K. In optB88-vdW the equations couldn't be integrated at some temperatures up to 400 °C, which count as giving no growth.", "rev-vdW-DF2": 723.0, "r²SCAN+rVV10": 798.0, "optB88-vdW": 748.0}, {"member": "Ni(iPr-dad)2", "note": "No temperature can be given in RPBE. The precursor's carbon has no sink in the model's main runs, so any that stays shuts the face, and limits the growth by assumption. A lack of deposition by the precursor alone, or a window's upper end, is therefore no sign that it's stable. In the other limit, if its carbon can also become graphite with no barrier, which may be too easy, the precursor alone first goes on depositing at 500 °C in rev-vdW-DF2. Only bare C atoms and chains become graphite, so any other fragments can jam the face, and delay that by over 100 K.", "rev-vdW-DF2": 773.0, "r²SCAN+rVV10": 848.0, "optB88-vdW": 798.0}, {"member": "Ni(tmeda)Cl2", "note": "With shared crowding, 723 K. The precursor's carbon has no sink in the model's main runs, so any that stays shuts the face, and limits the growth by assumption. A lack of deposition by the precursor alone, or a window's upper end, is therefore no sign that it's stable. In the other limit, if its carbon can also become graphite with no barrier, which may be too easy, the precursor alone first goes on depositing at 425 °C in rev-vdW-DF2. Only bare C atoms and chains become graphite, so any other fragments can jam the face, and delay that by over 100 K. In rev-vdW-DF2 the equations couldn't be integrated at some temperatures up to 400 °C, which count as giving no growth. Each functional takes free Ni(tmeda)Cl2 at its own lowest spin, with 0 unpaired electrons in rev-vdW-DF2, but 2 in r²SCAN+rVV10 and 2 in RPBE. On the face they all began from rev-vdW-DF2's spin, so one that favours another may bind it too weakly, by up to several tenths of an eV.", "rev-vdW-DF2": 698.0, "r²SCAN+rVV10": 773.0, "optB88-vdW": 698.0, "RPBE": 873.0}, {"member": "NiCp(NO)", "note": "No temperature can be given in rev-vdW-DF2, r²SCAN+rVV10, optB88-vdW and RPBE. In r²SCAN+rVV10 it may lie at a temperature above 673 K whose equations couldn't be integrated. The precursor's carbon has no sink in the model's main runs, so any that stays shuts the face, and limits the growth by assumption. A lack of deposition by the precursor alone, or a window's upper end, is therefore no sign that it's stable. In the other limit, if its carbon can also become graphite with no barrier, which may be too easy, the precursor alone still stops up to 650 °C in rev-vdW-DF2. Other residues, or fragments that don't reach bare C, can still shut the face, so that is no sign of stability either. Near or below the simulated amounts of O*, DFT's layers rebuild the face or react, so their saturation is unsure, and a real face may go on reacting."}]}, {"quantity": "the width of the film's window of self-limited growth up to 400 °C, in K (25 for each temperature in it)", "methods_and_checks": ["Our own mean-field simulations of thermal ALD on one face of the film, every 25 °C from 50 to 650 °C, with rate constants from plane-wave DFT: rev-vdW-DF2's structures and vibrations, and each functional's single points. Doses are 10 Pa of the precursor for 2 s and 100 Pa of each co-reactant for 10 s. optB88-vdW is close kin to rev-vdW-DF2, and RPBE has no dispersion, which can give a molecule a false barrier to landing. The model has only the film's own surface and buries free carbon only where a quantity says so, so it can miss the decomposition that ends a real window. It assumes that by-products never return, so that an uphill cycle can run, that a dose of Si or B limits itself, and that just one layer of a compound film can react in a cycle, and mixes freely. It also assumes that H and a co-reactant's own species don't crowd the precursor's, though in DFT's layers they do. Many windows rest on that, so a note gives rev-vdW-DF2's value with shared crowding where it differs. Each cycle has its own list of steps, whose choice can change a carbon-bearing precursor's growth hundreds of times, and decide whether there is any. A full layer can jam, since a step's products need their whole size in it, which can give a false lack of growth. Growth can be very sensitive to those sizes: making one residue 7% smaller cut one cycle's a hundredfold, and giving fragments that differ only in H their own sizes, in place of one, moved some onsets by over 200 K, in several functionals alike. Growth counts as the film's where it's near its composition, the precursor doesn't go on depositing with its residues, and no one foreign solid stays favoured, with over one atom a nm² of its foreign elements on the face, through all the doses (in unlimited growth, the precursor's) of the last cycle, or of most of the last ones where they swing. One usually is after some dose, so a real film may be impure. Growth doesn't count as self-limited where a longer dose of the precursor, or of a co-reactant with Al or Zn, was found to raise the deposit steeply, to several layers. All four functionals put every checked deposition from a halide, a carbonyl or RuO4 too far uphill, by about half of its enthalpy's mean size, so a lack of growth, or etching, may be false even where they agree. This model missed our pass mark against published processes (70% of each outcome right, and temperatures within 50 K, better than guessing their median and 75% in order). So did an earlier version, whose cases guided its changes. It ran at its own doses, on flat faces, and is fitted to no case, but wasn't built blind to any. Growth counted, self-limited or not, at any temperature that the paper tried, unless one foreign solid stayed favoured. The figures are rev-vdW-DF2's. Its new cases are too few for a pass. Of 6 processes that grew the metal, it grew it in 3, but all of those are just old cases with one more dose. In 6 that grew an oxide or a nitride, it grew no metal, but nothing else either. For 7 precursors, its temperatures of decomposition were a mean 219 K from the published ones (42% of the absolute temperature; +162 K with its sign), or 120 K (23%; +40 K) if their carbon can become graphite, against 85 K for guessing their median. Many of the published ones are only upper bounds, and one is disputed. On the old cases, which are no test of the changes, it grew the metal in 19 of the 24 that did (RPBE in 4, and rev-vdW-DF2 in 2 if every adsorbate crowds every other), and wrongly in 3 of the 11 that didn't. It was off by 78 K (16%; +58 K) in 18 lowest reported temperatures of growth, against 47 K for guessing, and by 267 K (50%; +255 K) in 8 of decomposition, or 126 K (24%; +37 K) with graphite, against 86 K. Temperatures outside 50 to 650 °C count as those ends, and without graphite 9 of the 15 precursors didn't decompose below 650 °C. Most of the processes that grew the metal burn the ligands of Ru, Rh or Ir, and none confirms the model's growth from a chloride, or of a silicide or an aluminide. The model also missed our pass mark on published processes for Co, Cu, Ni, Pt, W and four nitrides, with no silicide or aluminide among them. They were listed beforehand, but the model was then changed after runs on closely related cycles, and a few weren't calculated. In rev-vdW-DF2 it grew the metal in 13 of 15 that did (7 if every adsorbate crowds every other, and 4 in RPBE), though two of those were only a Cu precursor's own decomposition. The count stayed at 13 until more of nitrogen's steps were added, which made it 14, but that came after these results had been seen, so the gain is no test. It grew the metal in just 2 of 12 more that had been set aside as poorer tests. It grew a conducting nitride in 2 of 10 that did, and only from 450 °C. Of 28 that gave an oxide, another nitride or nothing, it wrongly grew the conductor in 11 (4 with that crowding), and nothing in 14. With O₂ or O₃ as the only co-reactant, all 12 processes of Co, Cu, Ni and W really gave oxides, but it gave the metal in 7. It was off by a mean 122 K (23% of the absolute temperature; +89 K with its sign) in 11 lowest reported temperatures of growth, most of all on the nitrides, against 79 K for guessing their median. In 11 temperatures of decomposition, many only bounds and none on Cu or Ni, it was off by 264 K (51%; +264 K), or 135 K (26%; +84 K) with graphite, against 66 K. Those figures count as 650 °C the 2 that didn't grow below that, and the 7 that didn't decompose (1 with graphite)."], "members": [{"member": "Ni(CH2CHCH2)2", "note": "Any metal from the precursor by itself grows at this compound face's rates, though it would soon cover the face, so such growth may be false. The precursor's carbon has no sink in the model's main runs, so any that stays shuts the face, and limits the growth by assumption. A lack of deposition by the precursor alone, or a window's upper end, is therefore no sign that it's stable. In the other limit, if its carbon can also become graphite with no barrier, which may be too easy, the precursor alone first goes on depositing at 150 °C in rev-vdW-DF2. Only bare C atoms and chains become graphite, so any other fragments can jam the face, and delay that by over 100 K. In rev-vdW-DF2 at 200 to 400 °C a dose converts or removes nearly all of the main solid in the one layer within reach, so with a deeper reach it might go on.", "rev-vdW-DF2": 0.0, "r²SCAN+rVV10": 0.0, "optB88-vdW": 0.0, "RPBE": 0.0}, {"member": "Ni(CH2CHCH2)Cp", "note": "The precursor's carbon has no sink in the model's main runs, so any that stays shuts the face, and limits the growth by assumption. A lack of deposition by the precursor alone, or a window's upper end, is therefore no sign that it's stable. In the other limit, if its carbon can also become graphite with no barrier, which may be too easy, the precursor alone first goes on depositing at 400 °C in rev-vdW-DF2. Only bare C atoms and chains become graphite, so any other fragments can jam the face, and delay that by over 100 K.", "rev-vdW-DF2": 0.0, "r²SCAN+rVV10": 0.0, "optB88-vdW": 0.0, "RPBE": 0.0}, {"member": "Ni(CO)4", "note": "Any metal from the precursor by itself grows at this compound face's rates, though it would soon cover the face, so such growth may be false. The precursor's carbon has no sink in the model's main runs, so any that stays shuts the face, and limits the growth by assumption. A lack of deposition by the precursor alone, or a window's upper end, is therefore no sign that it's stable. In the other limit, if its carbon can also become graphite with no barrier, which may be too easy, the precursor alone first goes on depositing at 50 °C in rev-vdW-DF2. Only bare C atoms and chains become graphite, so any other fragments can jam the face, and delay that by over 100 K. In rev-vdW-DF2 at 100 °C a dose converts or removes nearly all of the main solid in the one layer within reach, so with a deeper reach it might go on.", "rev-vdW-DF2": 0.0, "r²SCAN+rVV10": 0.0, "optB88-vdW": 0.0, "RPBE": 0.0}, {"member": "Ni(EtCp)2", "note": "Any metal from the precursor by itself grows at this compound face's rates, though it would soon cover the face, so such growth may be false. The precursor's carbon has no sink in the model's main runs, so any that stays shuts the face, and limits the growth by assumption. A lack of deposition by the precursor alone, or a window's upper end, is therefore no sign that it's stable. In the other limit, if its carbon can also become graphite with no barrier, which may be too easy, the precursor alone first goes on depositing at 225 °C in rev-vdW-DF2. Only bare C atoms and chains become graphite, so any other fragments can jam the face, and delay that by over 100 K. In rev-vdW-DF2 at 300 to 400 °C a dose converts or removes nearly all of the main solid in the one layer within reach, so with a deeper reach it might go on.", "rev-vdW-DF2": 0.0, "r²SCAN+rVV10": 0.0, "optB88-vdW": 0.0, "RPBE": 0.0}, {"member": "Ni(Me-amd)2", "note": "Any metal from the precursor by itself grows at this compound face's rates, though it would soon cover the face, so such growth may be false. As the precursor lands, a ligand already lets go of much of its hold on the metal, so its binding includes that, and its first barriers aren't those of the whole molecule. Whether a search finds such a form is partly chance, and can make similar precursors' binding differ by over 2 eV. The precursor's carbon has no sink in the model's main runs, so any that stays shuts the face, and limits the growth by assumption. A lack of deposition by the precursor alone, or a window's upper end, is therefore no sign that it's stable. In the other limit, if its carbon can also become graphite with no barrier, which may be too easy, the precursor alone first goes on depositing at 75 °C in rev-vdW-DF2. Only bare C atoms and chains become graphite, so any other fragments can jam the face, and delay that by over 100 K. In rev-vdW-DF2 at 50 to 400 °C a dose converts or removes nearly all of the main solid in the one layer within reach, so with a deeper reach it might go on.", "rev-vdW-DF2": 0.0, "r²SCAN+rVV10": 0.0, "optB88-vdW": 0.0, "RPBE": 0.0}, {"member": "Ni(PF3)4", "note": "In rev-vdW-DF2 the equations couldn't be integrated at some temperatures up to 400 °C, which count as giving no growth.", "rev-vdW-DF2": 0.0, "r²SCAN+rVV10": 0.0, "optB88-vdW": 0.0, "RPBE": 0.0}, {"member": "Ni(acac)2", "note": "The precursor's carbon has no sink in the model's main runs, so any that stays shuts the face, and limits the growth by assumption. A lack of deposition by the precursor alone, or a window's upper end, is therefore no sign that it's stable. In the other limit, if its carbon can also become graphite with no barrier, which may be too easy, the precursor alone still stops up to 650 °C in rev-vdW-DF2. Other residues, or fragments that don't reach bare C, can still shut the face, so that is no sign of stability either. At 125 °C in rev-vdW-DF2; 400 °C in optB88-vdW the cycles don't settle, but swing, and their mean is given. Such swings need the model's uniform layer, and may not be real. Near or below the simulated amounts of O*, DFT's layers rebuild the face or react, so their saturation is unsure, and a real face may go on reacting.", "rev-vdW-DF2": 0.0, "r²SCAN+rVV10": 0.0, "optB88-vdW": 0.0, "RPBE": 0.0}, {"member": "Ni(dmap)2", "note": "Any metal from the precursor by itself grows at this compound face's rates, though it would soon cover the face, so such growth may be false. The precursor's carbon has no sink in the model's main runs, so any that stays shuts the face, and limits the growth by assumption. A lack of deposition by the precursor alone, or a window's upper end, is therefore no sign that it's stable. In the other limit, if its carbon can also become graphite with no barrier, which may be too easy, the precursor alone first goes on depositing at 75 °C in rev-vdW-DF2. Only bare C atoms and chains become graphite, so any other fragments can jam the face, and delay that by over 100 K. In rev-vdW-DF2 at 250 to 400 °C a dose converts or removes nearly all of the main solid in the one layer within reach, so with a deeper reach it might go on.", "rev-vdW-DF2": 0.0, "r²SCAN+rVV10": 0.0, "optB88-vdW": 0.0, "RPBE": 0.0}, {"member": "Ni(iPr-amd)2", "note": "As the precursor lands, a ligand already lets go of much of its hold on the metal, so its binding includes that, and its first barriers aren't those of the whole molecule. Whether a search finds such a form is partly chance, and can make similar precursors' binding differ by over 2 eV. The precursor's carbon has no sink in the model's main runs, so any that stays shuts the face, and limits the growth by assumption. A lack of deposition by the precursor alone, or a window's upper end, is therefore no sign that it's stable. In the other limit, if its carbon can also become graphite with no barrier, which may be too easy, the precursor alone first goes on depositing at 450 °C in rev-vdW-DF2. Only bare C atoms and chains become graphite, so any other fragments can jam the face, and delay that by over 100 K. In optB88-vdW the equations couldn't be integrated at some temperatures up to 400 °C, which count as giving no growth. In rev-vdW-DF2 at 300 to 400 °C a dose converts or removes nearly all of the main solid in the one layer within reach, so with a deeper reach it might go on.", "rev-vdW-DF2": 0.0, "r²SCAN+rVV10": 0.0, "optB88-vdW": 0.0, "RPBE": 0.0}, {"member": "Ni(iPr-dad)2", "note": "The precursor's carbon has no sink in the model's main runs, so any that stays shuts the face, and limits the growth by assumption. A lack of deposition by the precursor alone, or a window's upper end, is therefore no sign that it's stable. In the other limit, if its carbon can also become graphite with no barrier, which may be too easy, the precursor alone first goes on depositing at 500 °C in rev-vdW-DF2. Only bare C atoms and chains become graphite, so any other fragments can jam the face, and delay that by over 100 K.", "rev-vdW-DF2": 0.0, "r²SCAN+rVV10": 0.0, "optB88-vdW": 0.0, "RPBE": 0.0}, {"member": "Ni(tmeda)Cl2", "note": "The precursor's carbon has no sink in the model's main runs, so any that stays shuts the face, and limits the growth by assumption. A lack of deposition by the precursor alone, or a window's upper end, is therefore no sign that it's stable. In the other limit, if its carbon can also become graphite with no barrier, which may be too easy, the precursor alone first goes on depositing at 425 °C in rev-vdW-DF2. Only bare C atoms and chains become graphite, so any other fragments can jam the face, and delay that by over 100 K. In rev-vdW-DF2 the equations couldn't be integrated at some temperatures up to 400 °C, which count as giving no growth. AlCl3 leaves as fast as its vapour pressure in the model allows at 50 to 75 °C in optB88-vdW. That rate is an upper bound, and the pressure can be several powers of ten off, so any etching, onset or end of growth there is unsure. Each functional takes free Ni(tmeda)Cl2 at its own lowest spin, with 0 unpaired electrons in rev-vdW-DF2, but 2 in r²SCAN+rVV10 and 2 in RPBE. On the face they all began from rev-vdW-DF2's spin, so one that favours another may bind it too weakly, by up to several tenths of an eV. At 75 °C in rev-vdW-DF2; 50 and 100 °C in optB88-vdW the cycles don't settle, but swing, and their mean is given. Such swings need the model's uniform layer, and may not be real. In rev-vdW-DF2 at 375 to 400 °C a dose converts or removes nearly all of the main solid in the one layer within reach, so with a deeper reach it might go on.", "rev-vdW-DF2": 0.0, "r²SCAN+rVV10": 0.0, "optB88-vdW": 0.0, "RPBE": 0.0}, {"member": "NiCl2", "note": "For this halide the functionals may err downhill. rev-vdW-DF2's enthalpy of NiCl2(g) → Ni(s) + Cl2(g) at 25 °C is 0.29 eV, 63% under CCSD(T)'s 0.78 (which uses the metal's measured sublimation), and optB88-vdW's is near it. So their growth, above all by the precursor alone, may be false or begin too cold. Any metal from the precursor by itself grows at this compound face's rates, though it would soon cover the face, so such growth may be false. AlCl or AlCl3 leaves as fast as its vapour pressure in the model allows at 175 °C in rev-vdW-DF2; 300 to 325 °C in r²SCAN+rVV10; 50 to 75 and 175 °C in optB88-vdW. That rate is an upper bound, and the pressure can be several powers of ten off, so any etching, onset or end of growth there is unsure. In rev-vdW-DF2 NiCl2's dose is over 10,000 times its vapour pressure at 50 to 275 °C, so it would probably just condense there. The model doesn't let it, so any growth there may be false. In rev-vdW-DF2 at 125 to 400 °C a dose converts or removes nearly all of the main solid in the one layer within reach, so with a deeper reach it might go on.", "rev-vdW-DF2": 0.0, "r²SCAN+rVV10": 0.0, "optB88-vdW": 0.0, "RPBE": 0.0}, {"member": "NiCp(NO)", "note": "The precursor's carbon has no sink in the model's main runs, so any that stays shuts the face, and limits the growth by assumption. A lack of deposition by the precursor alone, or a window's upper end, is therefore no sign that it's stable. In the other limit, if its carbon can also become graphite with no barrier, which may be too easy, the precursor alone still stops up to 650 °C in rev-vdW-DF2. Other residues, or fragments that don't reach bare C, can still shut the face, so that is no sign of stability either. Near or below the simulated amounts of O*, DFT's layers rebuild the face or react, so their saturation is unsure, and a real face may go on reacting.", "rev-vdW-DF2": 0.0, "r²SCAN+rVV10": 0.0, "optB88-vdW": 0.0, "RPBE": 0.0}], "agreement": {"margin": 25.0, "all methods but RPBE": {"on_each_member's_sign": {"agree": 0, "disagree": 0, "too_close_to_tell": 13}, "on_each_pair's_order": {"agree": 0, "disagree": 0, "too_close_to_tell": 78}}, "all methods": {"on_each_member's_sign": {"agree": 0, "disagree": 0, "too_close_to_tell": 13}, "on_each_pair's_order": {"agree": 0, "disagree": 0, "too_close_to_tell": 78}}, "r²SCAN+rVV10 against rev-vdW-DF2": {"on_each_member's_sign": {"agree": 0, "disagree": 0, "too_close_to_tell": 13}, "on_each_pair's_order": {"agree": 0, "disagree": 0, "too_close_to_tell": 78}, "mean_difference": 0.0, "mean_absolute_difference_as_percent_of_the_mean_size": null, "mean_absolute_difference_in_changes_between_members_as_percent_of_their_mean_size": null}, "optB88-vdW against rev-vdW-DF2": {"on_each_member's_sign": {"agree": 0, "disagree": 0, "too_close_to_tell": 13}, "on_each_pair's_order": {"agree": 0, "disagree": 0, "too_close_to_tell": 78}, "mean_difference": 0.0, "mean_absolute_difference_as_percent_of_the_mean_size": null, "mean_absolute_difference_in_changes_between_members_as_percent_of_their_mean_size": null}, "RPBE against rev-vdW-DF2": {"on_each_member's_sign": {"agree": 0, "disagree": 0, "too_close_to_tell": 13}, "on_each_pair's_order": {"agree": 0, "disagree": 0, "too_close_to_tell": 78}, "mean_difference": 0.0, "mean_absolute_difference_as_percent_of_the_mean_size": null, "mean_absolute_difference_in_changes_between_members_as_percent_of_their_mean_size": null}}}]}